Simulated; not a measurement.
{"material": "Pm-3m TiIr₃(100) on P4₂/nmc HfO₂(001)", "family": "metals on semiconductors and insulators", "design": {"substrate": "HfO2 P4_2/nmc", "film": "TiIr3", "fit": 1}, "method": "One abrupt interface between two stoichiometric slabs in vacuum, at 0 K, with the film strained to the substrate. Indices are on the axes of each space group's standard setting. Each crystal was relaxed beforehand in r²SCAN+rVV10 in VASP. The learned potential PET-MAD ranked its faces and endings, and with D3 chose the arrangement, and but for magnetic metals and some other magnets set the film's thinning and inner displacements and each slab's far face, which DFT holds as they are. r²SCAN+rVV10 in our DFT code (PAW, 480 eV, dipole correction) relaxed up to 6 Å on each side of the interface, and the same atoms of each slab alone, for up to three pairs of endings. The values are those of the pair with the highest work of separation less the cost of its two cuts, which is the potential's less what the bare slabs gain in DFT. Band edges are those of the unstrained bulk crystals in HSE06, plus any spin–orbit shift from r²SCAN in VASP, lined up by the atoms' potentials in each slab's middle, and followed to the interface along any field there.", "check_against_measurements": {"summary": "The barriers were compared with published measurements on 249 pairs, whatever face was measured and with a pair's two barriers related by its measured gap, and were 0.45 eV off for electrons and 0.53 for holes (root mean square), with the largest misses on wide gaps. Their differences between two substrates under one metal beat predicting none, though for electrons only narrowly without the gaps of over 5 eV, but those between two metals on one substrate didn't: they were 0.44 eV off against 0.38, though 70% of those measured at 0.2 eV or more had the right sign. The works were compared with those of 62 pairs, mostly from liquid drops on ceramics or glass and then raised by 28% (the median by which the solid metals' calculated surface energies exceed their liquids' measured surface tensions), and were 0.76 J/m² too high on average, most of all on nitrides, SiC and diamond, and their differences were worse than predicting none (1.04 against 0.54 J/m²). The dipole is unchecked. Where two metals' barriers were calculated to differ by 0.65 eV or more, the measured difference was typically a third of that, so a ranking of metals is the calculation's, and may not hold in real contacts. The 25 electron barriers that were calculated at 0.6 eV or less, with 1.5 eV or more for holes, were 0.5 eV too low on average. About a fifth of the library was added after this comparison: most of its magnets, ordered alloys and semimetals, every crystal of over 24 atoms, and those with Pr, Nd or a noble gas. Eleven electron barriers with those metals, seven of them Cr's, were then 0.77 eV off, or 0.43 without Cr on BN, which was 2.2 eV too low. Three more were stopped unfinished.", "properties": {"electron barrier": {"bar": "missed, with an error in a change of substrate of 0.63 eV, against a bar of 0.40 and 1.31 for predicting no change", "least_change_taken_as_resolved": "0.65 eV"}, "hole barrier": {"bar": "missed, with an error in a change of substrate of 0.80 eV, against a bar of 0.40 and 1.71 for predicting no change", "least_change_taken_as_resolved": "0.8 eV"}}, "failed": {"a barrier's change between two metals on one substrate": "an error of 0.44 eV, against a bar of 0.40 and 0.38 for predicting no change", "work of separation": "an error in a change of 1.04 J/m², against a bar of 0.45 and 0.54 for predicting no change"}}, "known_limit": "Against measurements of liquid metals on crystals with a gap, this method's works of separation did worse than predicting no change. They are those of ideal, clean faces, and can be many times the measured ones, above all on diamond, SiC and nitrides.", "warnings": ["Nothing tests how far the two crystals would react in time, or whether this interface could be grown. Other faces, endings or oxygen contents can give very different values."], "caution": "Some of these results are doubtful; see the notes after them.", "substrate": {"formula": "HfO2", "space_group": "P4_2/nmc", "lattice_lengths_A": [3.564, 3.564, 5.152], "face": "(001)", "cells_in_the_ending": 1, "outer_planes_before_relaxing": "O, Hf at 1.0 Å, O at 2.1 Å, O at 2.6 Å", "on_the_relaxed_bare_face": "each element's outermost atom lies at a depth of 0.0 Å for O and 0.9 Å for Hf", "hse06_gap_eV": 6.3, "r2scan_rvv10_gap_without_spin_orbit_coupling_eV": 5.16, "spin_orbit_coupling_included": true, "bare_ionisation_energy_eV": 9.08, "bare_electron_affinity_eV": 2.77}, "film": {"formula": "TiIr3", "space_group": "Pm-3m", "lattice_lengths_A": [3.841, 3.841, 3.841], "face": "(100)", "cells_in_the_ending": 1, "outer_planes_before_relaxing": "TiIr, Ir₂ at 1.9 Å", "on_the_relaxed_bare_face": "each element's outermost atom lies at a depth of 0.0 Å for Ir and 0.1 Å for Ti", "note": "The lattice lengths are the unstrained crystal's, and the bare levels the strained film's.", "bare_work_function_eV": 5.0}, "fit": "4 cells of TiIr₃(100) on 5 of HfO₂(001), with [001] along [120], in 63.5 Å² and 153 atoms; the film is strained by +3.8% and +3.8% in the plane and −3.0% along its normal", "values": {"electron_barrier_eV": 1.51, "hole_barrier_eV": 4.8, "work_of_separation_J_per_m2": 2.62, "shortest_distance_across_A": 1.93, "interface_dipole_eV": 0.72}, "standard_errors": {}, "definitions": {"electron_barrier_eV": "The substrate's conduction edge less the Fermi level.", "hole_barrier_eV": "The Fermi level less the substrate's valence edge.", "work_of_separation_J_per_m2": "The energy to part the interface into two relaxed slabs, with the film still strained.", "shortest_distance_across_A": "The shortest distance between an atom of the substrate and one of the film.", "interface_dipole_eV": "How far joining raises the film's levels against the substrate's, from where a common vacuum level puts them."}, "search": ["the learned potential PET-MAD, with D3's dispersion, relaxed 32 placings of 2 pairs of endings, and has a work of separation of 2.72 J/m² for this one", "HfO₂ ends, before relaxing and in one cell of its face, in O, Hf at 1.0 Å, O at 2.1 Å, O at 2.6 Å", "TiIr₃ ends, before relaxing and in one cell of its face, in TiIr, Ir₂ at 1.9 Å"], "other_endings": ["in the same DFT with TiIr₃ ending in Ir₂, TiIr at 1.9 Å, which ranks 0.84 J/m² behind: electron barrier 2.23 eV, hole barrier 4.07 eV, dipole +0.17 eV and work of separation 1.84 J/m², with a bare work function of 5.17 eV for TiIr₃ and Ir–O nearest across (its joined cell's furthest atom, of O, moved 0.57 Å)"], "bonding": "shortest distance across 1.93 Å (Ti–O, the film's atom first); contacts within 1.17 times their covalent radii and 0.7 Å of both atoms' shortest: Ti–O 9.4 per nm² at 1.93–2.19 Å, Ir–O 6.3 per nm² at 2.14–2.22 Å, Ir–Hf 6.3 per nm² at 2.64–2.77 Å", "structure": {"cell_A": [[3.564, 7.128, 0.0], [-7.128, 3.564, 0.0], [0.0, 0.0, 43.2]], "symbols": "O Hf O O Hf O O Hf O O Hf O O Hf O O Hf O O Hf O O Hf O O Hf O O Hf O O Hf O O Hf O O Hf O O Hf O O Hf O O Hf O O Hf O O Hf O O Hf O O Hf O O Hf O O Hf O O Hf O O Hf O O Hf O O Hf O O Hf O O Hf O O Hf O O Hf O O Hf O O Hf O O Hf O O Hf O O Hf O Ir Ir Ti Ir Ir Ir Ti Ir Ir Ir Ti Ir Ir Ir Ti Ir Ir Ir Ti Ir Ir Ir Ti Ir Ir Ir Ti Ir Ir Ir Ti Ir Ir Ir Ti Ir Ir Ir Ti Ir Ir Ir Ti Ir Ir Ir Ti Ir", "substrate_atoms": 105, "positions_from_the_learned_potential_A": [[-1.81, 3.57, 7.44], [-1.8, 5.35, 8.39], [-3.59, 5.36, 9.32], [-1.8, 3.57, 10.05], [-3.59, 3.56, 11.03], [-3.57, 5.35, 12.02], [-1.78, 3.56, 12.62], [-1.78, 5.35, 13.64], [-3.56, 5.35, 14.67], [-1.78, 3.56, 15.17], [-3.56, 3.56, 16.21], [-3.56, 5.35, 17.25], [-1.78, 3.56, 17.75], [-1.78, 5.35, 18.79], [-3.58, 5.4, 19.87], [-1.85, 3.61, 20.31], [-3.62, 3.55, 21.36], [-3.73, 5.42, 22.49], [-1.8, 3.55, 22.82], [-1.79, 5.34, 23.72], [-3.21, 5.01, 25.06], [-1.81, 7.14, 7.44], [-1.8, 8.92, 8.39], [-3.59, 8.92, 9.32], [-1.8, 7.14, 10.05], [-3.59, 7.13, 11.03], [-3.57, 8.91, 12.02], [-1.78, 7.13, 12.62], [-1.78, 8.91, 13.64], [-3.56, 8.91, 14.67], [-1.78, 7.13, 15.17], [-3.56, 7.13, 16.21], [-3.56, 8.91, 17.25], [-1.78, 7.13, 17.75], [-1.78, 8.91, 18.79], [-3.55, 8.87, 19.88], [-1.71, 7.11, 20.3], [-3.47, 7.15, 21.28], [-3.77, 8.79, 22.5], [-1.78, 7.12, 22.83], [-1.85, 8.8, 23.99], [-3.52, 9.34, 25.03], [-5.37, 3.57, 7.44], [-5.37, 5.35, 8.39], [-0.02, 1.79, 9.32], [-5.37, 3.57, 10.05], [3.54, 7.13, 11.03], [-0.0, 1.78, 12.02], [-5.34, 3.56, 12.62], [-5.35, 5.35, 13.64], [0.0, 1.78, 14.67], [-5.35, 3.56, 15.17], [0.0, 0.0, 16.21], [0.0, 1.78, 17.25], [-5.35, 3.56, 17.75], [-5.35, 5.35, 18.79], [-0.02, 1.85, 19.87], [-5.4, 3.6, 20.39], [-7.13, 3.57, 21.52], [0.22, 1.9, 22.49], [-5.43, 3.46, 23.02], [-5.25, 5.17, 24.19], [-0.06, 1.4, 25.02], [1.76, 3.57, 7.44], [1.76, 5.35, 8.39], [-0.02, 5.36, 9.32], [1.76, 3.57, 10.05], [-0.02, 3.56, 11.03], [-0.0, 5.35, 12.02], [-5.34, 7.13, 12.62], [1.78, 5.35, 13.64], [-0.0, 5.35, 14.67], [1.78, 3.56, 15.17], [0.0, 3.56, 16.21], [-0.0, 5.35, 17.25], [1.78, 3.56, 17.75], [1.78, 5.35, 18.79], [0.01, 5.32, 19.87], [1.78, 3.58, 20.51], [-0.08, 3.54, 21.28], [0.16, 5.27, 22.5], [1.77, 3.57, 24.57], [1.66, 5.54, 24.2], [-0.38, 5.72, 25.06], [1.76, 7.14, 7.44], [-1.8, 1.79, 8.39], [-0.02, 8.92, 9.32], [1.76, 7.14, 10.05], [-0.02, 7.13, 11.03], [-0.0, 8.91, 12.02], [1.78, 7.13, 12.62], [-1.78, 1.78, 13.64], [-3.56, 1.78, 14.67], [1.78, 7.13, 15.17], [0.0, 7.13, 16.21], [-3.56, 1.78, 17.25], [1.78, 7.13, 17.75], [-1.78, 1.78, 18.79], [-3.56, 1.81, 19.84], [1.83, 7.13, 20.39], [0.06, 7.13, 21.36], [-0.01, 8.91, 22.33], [1.85, 7.24, 23.01], [-1.76, 1.88, 24.0], [-3.59, 1.81, 24.8], [-0.91, 7.16, 35.76], [-0.01, 4.48, 35.76], [-1.79, 5.38, 34.05], [0.87, 6.26, 34.06], [-0.91, 7.15, 32.14], [-0.02, 4.48, 32.14], [-1.8, 5.37, 30.37], [0.86, 6.26, 30.29], [-0.96, 7.16, 28.41], [-0.03, 4.46, 28.38], [-1.8, 5.38, 26.67], [0.94, 6.28, 26.64], [-2.69, 3.6, 35.76], [-1.79, 0.91, 35.76], [-3.58, 1.81, 34.05], [-0.91, 2.7, 34.06], [-2.69, 3.59, 32.14], [-1.8, 0.92, 32.14], [-3.58, 1.81, 30.34], [-0.89, 2.69, 30.31], [-2.63, 3.58, 28.41], [-1.77, 0.89, 28.42], [-3.58, 1.8, 26.72], [-0.93, 2.67, 26.58], [2.66, 5.38, 35.76], [-3.58, 6.26, 35.76], [1.77, 3.6, 34.05], [-2.69, 8.04, 34.06], [2.66, 5.37, 32.14], [-3.58, 6.26, 32.14], [1.76, 3.59, 30.34], [-2.7, 8.05, 30.31], [2.63, 5.38, 28.42], [-3.56, 6.29, 28.39], [1.77, 3.58, 26.69], [-2.67, 8.06, 26.58], [0.88, 1.81, 35.76], [-5.36, 2.69, 35.76], [-0.01, 0.03, 34.05], [-4.47, 4.48, 34.06], [0.87, 1.81, 32.14], [-5.36, 2.7, 32.14], [-0.02, 0.02, 30.37], [-4.46, 4.49, 30.29], [0.89, 1.8, 28.42], [-5.38, 2.72, 28.42], [-0.02, 0.03, 26.52], [-4.53, 4.46, 26.65]], "relaxed_positions_A": [[-1.81, 3.57, 7.44], [-1.8, 5.35, 8.39], [-3.59, 5.36, 9.32], [-1.8, 3.57, 10.05], [-3.59, 3.56, 11.03], [-3.57, 5.35, 12.02], [-1.78, 3.56, 12.62], [-1.78, 5.35, 13.64], [-3.56, 5.35, 14.67], [-1.78, 3.56, 15.17], [-3.56, 3.56, 16.21], [-3.56, 5.35, 17.25], [-1.78, 3.56, 17.75], [-1.78, 5.35, 18.79], [-3.58, 5.4, 19.82], [-1.87, 3.63, 20.3], [-3.66, 3.57, 21.39], [-3.72, 5.43, 22.46], [-1.81, 3.57, 22.82], [-1.79, 5.35, 23.73], [-3.22, 5.01, 25.05], [-1.81, 7.14, 7.44], [-1.8, 8.92, 8.39], [-3.59, 8.92, 9.32], [-1.8, 7.14, 10.05], [-3.59, 7.13, 11.03], [-3.57, 8.91, 12.02], [-1.78, 7.13, 12.62], [-1.78, 8.91, 13.64], [-3.56, 8.91, 14.67], [-1.78, 7.13, 15.17], [-3.56, 7.13, 16.21], [-3.56, 8.91, 17.25], [-1.78, 7.13, 17.75], [-1.78, 8.91, 18.79], [-3.54, 8.8, 19.82], [-1.69, 7.08, 20.3], [-3.46, 7.16, 21.29], [-3.73, 8.8, 22.46], [-1.76, 7.13, 22.82], [-1.85, 8.8, 24.02], [-3.56, 9.34, 25.0], [-5.37, 3.57, 7.44], [-5.37, 5.35, 8.39], [-0.02, 1.79, 9.32], [-5.37, 3.57, 10.05], [3.54, 7.13, 11.03], [-0.0, 1.78, 12.02], [-5.34, 3.56, 12.62], [-5.35, 5.35, 13.64], [0.0, 1.78, 14.67], [-5.35, 3.56, 15.17], [0.0, 0.0, 16.21], [0.0, 1.78, 17.25], [-5.35, 3.56, 17.75], [-5.35, 5.35, 18.79], [-0.02, 1.91, 19.81], [-5.43, 3.59, 20.36], [-7.13, 3.57, 21.6], [0.16, 1.9, 22.46], [-5.4, 3.48, 23.0], [-5.22, 5.17, 24.22], [-0.02, 1.37, 25.0], [1.76, 3.57, 7.44], [1.76, 5.35, 8.39], [-0.02, 5.36, 9.32], [1.76, 3.57, 10.05], [-0.02, 3.56, 11.03], [-0.0, 5.35, 12.02], [-5.34, 7.13, 12.62], [1.78, 5.35, 13.64], [0.0, 5.35, 14.67], [1.78, 3.56, 15.17], [0.0, 3.56, 16.21], [0.0, 5.35, 17.25], [1.78, 3.56, 17.75], [1.78, 5.35, 18.79], [0.02, 5.31, 19.82], [1.78, 3.57, 20.51], [-0.1, 3.55, 21.29], [0.15, 5.27, 22.46], [1.78, 3.57, 24.56], [1.64, 5.54, 24.23], [-0.36, 5.71, 25.05], [1.76, 7.14, 7.44], [-1.8, 1.79, 8.39], [-0.02, 8.92, 9.32], [1.76, 7.14, 10.05], [-0.02, 7.13, 11.03], [-0.0, 8.91, 12.02], [1.78, 7.13, 12.62], [-1.78, 1.78, 13.64], [-3.56, 1.78, 14.67], [1.78, 7.13, 15.17], [0.0, 7.13, 16.21], [-3.56, 1.78, 17.25], [1.78, 7.13, 17.75], [-1.78, 1.78, 18.79], [-3.56, 1.8, 19.79], [1.86, 7.12, 20.36], [0.09, 7.13, 21.39], [-0.0, 8.91, 22.27], [1.83, 7.23, 22.99], [-1.73, 1.9, 24.02], [-3.57, 1.8, 24.74], [-0.9, 7.15, 35.71], [-0.0, 4.46, 35.71], [-1.78, 5.37, 34.01], [0.88, 6.25, 34.02], [-0.9, 7.14, 32.1], [-0.01, 4.47, 32.1], [-1.79, 5.36, 30.3], [0.89, 6.26, 30.3], [-0.96, 7.16, 28.36], [-0.0, 4.44, 28.37], [-1.79, 5.36, 26.67], [0.94, 6.29, 26.66], [-2.68, 3.59, 35.71], [-1.78, 0.9, 35.71], [-3.57, 1.8, 34.01], [-0.9, 2.69, 34.02], [-2.68, 3.58, 32.1], [-1.79, 0.9, 32.1], [-3.57, 1.8, 30.3], [-0.89, 2.7, 30.32], [-2.61, 3.56, 28.36], [-1.76, 0.88, 28.4], [-3.57, 1.8, 26.67], [-0.93, 2.65, 26.57], [2.67, 5.37, 35.71], [-3.57, 6.25, 35.71], [1.78, 3.58, 34.01], [-2.68, 8.03, 34.02], [2.67, 5.36, 32.1], [-3.57, 6.25, 32.1], [1.78, 3.58, 30.31], [-2.68, 8.02, 30.32], [2.65, 5.35, 28.39], [-3.57, 6.28, 28.37], [1.78, 3.58, 26.69], [-2.65, 8.07, 26.57], [0.89, 1.8, 35.71], [-5.35, 2.68, 35.71], [-0.0, 0.02, 34.01], [-4.46, 4.47, 34.02], [0.88, 1.8, 32.1], [-5.35, 2.69, 32.1], [-0.01, 0.01, 30.32], [-4.46, 4.46, 30.3], [0.9, 1.8, 28.39], [-5.38, 2.71, 28.4], [-0.01, 0.01, 26.52], [-4.51, 4.43, 26.66]], "largest_force_eV_per_A": 0.023}, "notes_on_the_results": {"warnings": ["The joined cell has rearranged, moving an atom of O in HfO₂ by 1.7 Å, and another search could end elsewhere.", "The crystals have begun to react or mix, and the values include that. These atoms have lost at least half of their shortest bonds to their own crystal, and are bonded to the other: 1 O of HfO₂ (from Hf to Ti)."]}, "run_times": ["structure search with the learned potential PET-MAD and D3 (153 atoms): 418 s on 16 vCPUs (AMD EPYC).", "r²SCAN+rVV10 potentials and edges of a bulk crystal in our DFT code (6 atoms): 4 s on 16 vCPUs (AMD EPYC).", "HSE06 band edges of a bulk crystal in our DFT code (6 atoms): 7 s on 16 vCPUs (AMD EPYC).", "r²SCAN+rVV10 relaxation of a slab in our DFT code, 5 runs (48 to 153 atoms): 55 to 635 s each on 16 vCPUs (AMD EPYC, Intel Xeon).", "r²SCAN+rVV10 single point of a slab in our DFT code, 5 runs (48 to 153 atoms): 64 to 441 s each on 16 vCPUs (AMD EPYC, Intel Xeon)."]}